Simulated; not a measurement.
{"series": "Thermal ALD from TiBr4 and AlCl3 and then H2", "what_changes": "the film or its face", "about": "These values are gathered from the members' own records, and the series may have further members that aren't given here. A pair of members is compared in the methods that have both. The methods disagree on it if two put it in opposite orders, each by more than any stated margin, and it's otherwise too close to tell if one is within that margin. Signs are counted likewise. A percentage is null where the mean size is within the margin. Agreement between methods doesn't show that they're right.", "quantities": [{"quantity": "the width of the film's window of self-limited growth up to 400 °C, in K (25 for each temperature in it)", "methods_and_checks": ["Our own mean-field simulations of thermal ALD on one face of the film, every 25 °C from 50 to 650 °C, with rate constants from plane-wave DFT: rev-vdW-DF2's structures and vibrations, and each functional's single points. Doses are 10 Pa of the precursor for 2 s and 100 Pa of each co-reactant for 10 s. optB88-vdW is close kin to rev-vdW-DF2, and RPBE has no dispersion, which can give a molecule a false barrier to landing. The model has only the film's own surface and buries free carbon only where a quantity says so, so it can miss the decomposition that ends a real window. It assumes that by-products never return, so that an uphill cycle can run, that a dose of Si or B limits itself, and that just one layer of a compound film can react in a cycle, and mixes freely. It also assumes that H and a co-reactant's own species don't crowd the precursor's, though in DFT's layers they do. Many windows rest on that, so a note gives rev-vdW-DF2's value with shared crowding where it differs. Each cycle has its own list of steps, whose choice can change a carbon-bearing precursor's growth hundreds of times, and decide whether there is any. A full layer can jam, since a step's products need their whole size in it, which can give a false lack of growth. Growth can be very sensitive to those sizes: making one residue 7% smaller cut one cycle's a hundredfold, and giving fragments that differ only in H their own sizes, in place of one, moved some onsets by over 200 K, in several functionals alike. Growth counts as the film's where it's near its composition, the precursor doesn't go on depositing with its residues, and no one foreign solid stays favoured, with over one atom a nm² of its foreign elements on the face, through all the doses (in unlimited growth, the precursor's) of the last cycle, or of most of the last ones where they swing. One usually is after some dose, so a real film may be impure. Growth doesn't count as self-limited where a longer dose of the precursor, or of a co-reactant with Al or Zn, was found to raise the deposit steeply, to several layers. All four functionals put every checked deposition from a halide, a carbonyl or RuO4 too far uphill, by about half of its enthalpy's mean size, so a lack of growth, or etching, may be false even where they agree. This model missed our pass mark against published processes (70% of each outcome right, and temperatures within 50 K, better than guessing their median and 75% in order). So did an earlier version, whose cases guided its changes. It ran at its own doses, on flat faces, and is fitted to no case, but wasn't built blind to any. Growth counted, self-limited or not, at any temperature that the paper tried, unless one foreign solid stayed favoured. The figures are rev-vdW-DF2's. Its new cases are too few for a pass. Of 6 processes that grew the metal, it grew it in 3, but all of those are just old cases with one more dose. In 6 that grew an oxide or a nitride, it grew no metal, but nothing else either. For 7 precursors, its temperatures of decomposition were a mean 219 K from the published ones (42% of the absolute temperature; +162 K with its sign), or 120 K (23%; +40 K) if their carbon can become graphite, against 85 K for guessing their median. Many of the published ones are only upper bounds, and one is disputed. On the old cases, which are no test of the changes, it grew the metal in 19 of the 24 that did (RPBE in 4, and rev-vdW-DF2 in 2 if every adsorbate crowds every other), and wrongly in 3 of the 11 that didn't. It was off by 78 K (16%; +58 K) in 18 lowest reported temperatures of growth, against 47 K for guessing, and by 267 K (50%; +255 K) in 8 of decomposition, or 126 K (24%; +37 K) with graphite, against 86 K. Temperatures outside 50 to 650 °C count as those ends, and without graphite 9 of the 15 precursors didn't decompose below 650 °C. Most of the processes that grew the metal burn the ligands of Ru, Rh or Ir, and none confirms the model's growth from a chloride, or of a silicide or an aluminide. The model also missed our pass mark on published processes for Co, Cu, Ni, Pt, W and four nitrides, with no silicide or aluminide among them. They were listed beforehand, but the model was then changed after runs on closely related cycles, and a few weren't calculated. In rev-vdW-DF2 it grew the metal in 13 of 15 that did (7 if every adsorbate crowds every other, and 4 in RPBE), though two of those were only a Cu precursor's own decomposition. The count stayed at 13 until more of nitrogen's steps were added, which made it 14, but that came after these results had been seen, so the gain is no test. It grew the metal in just 2 of 12 more that had been set aside as poorer tests. It grew a conducting nitride in 2 of 10 that did, and only from 450 °C. Of 28 that gave an oxide, another nitride or nothing, it wrongly grew the conductor in 11 (4 with that crowding), and nothing in 14. With O₂ or O₃ as the only co-reactant, all 12 processes of Co, Cu, Ni and W really gave oxides, but it gave the metal in 7. It was off by a mean 122 K (23% of the absolute temperature; +89 K with its sign) in 11 lowest reported temperatures of growth, most of all on the nitrides, against 79 K for guessing their median. In 11 temperatures of decomposition, many only bounds and none on Cu or Ni, it was off by 264 K (51%; +264 K), or 135 K (26%; +84 K) with graphite, against 66 K. Those figures count as 650 °C the 2 that didn't grow below that, and the 7 that didn't decompose (1 with graphite)."], "members": [{"member": "Al₃Ti(110)", "note": "TiBr3 leaves as fast as its vapour pressure in the model allows at 175 °C in rev-vdW-DF2; 200 to 275 °C in r²SCAN+rVV10; 200 to 250 °C in optB88-vdW. That rate is an upper bound, and the pressure can be several powers of ten off, so any etching, onset or end of growth there is unsure. In rev-vdW-DF2 at 325 to 400 °C a dose converts or removes nearly all of the main solid in the one layer within reach, so with a deeper reach it might go on. Near or below the simulated amounts of Cl*, DFT's layers rebuild the face or react, so their saturation is unsure, and a real face may go on reacting.", "rev-vdW-DF2": 0.0, "r²SCAN+rVV10": 0.0, "optB88-vdW": 0.0, "RPBE": 0.0}, {"member": "γ-TiAl(110)", "note": "TiBr3 leaves as fast as its vapour pressure in the model allows at 200 to 250 °C in r²SCAN+rVV10; 200 to 250 °C in optB88-vdW. That rate is an upper bound, and the pressure can be several powers of ten off, so any etching, onset or end of growth there is unsure. In rev-vdW-DF2 at 300 to 400 °C a dose converts or removes nearly all of the main solid in the one layer within reach, so with a deeper reach it might go on. Near or below the simulated amounts of Cl*, DFT's layers rebuild the face or react, so their saturation is unsure, and a real face may go on reacting.", "rev-vdW-DF2": 0.0, "r²SCAN+rVV10": 0.0, "optB88-vdW": 0.0, "RPBE": 0.0}], "agreement": {"margin": 25.0, "all methods but RPBE": {"on_each_member's_sign": {"agree": 0, "disagree": 0, "too_close_to_tell": 2}, "on_each_pair's_order": {"agree": 0, "disagree": 0, "too_close_to_tell": 1}}, "all methods": {"on_each_member's_sign": {"agree": 0, "disagree": 0, "too_close_to_tell": 2}, "on_each_pair's_order": {"agree": 0, "disagree": 0, "too_close_to_tell": 1}}, "r²SCAN+rVV10 against rev-vdW-DF2": {"on_each_member's_sign": {"agree": 0, "disagree": 0, "too_close_to_tell": 2}, "on_each_pair's_order": {"agree": 0, "disagree": 0, "too_close_to_tell": 1}, "mean_difference": 0.0, "mean_absolute_difference_as_percent_of_the_mean_size": null, "mean_absolute_difference_in_changes_between_members_as_percent_of_their_mean_size": null}, "optB88-vdW against rev-vdW-DF2": {"on_each_member's_sign": {"agree": 0, "disagree": 0, "too_close_to_tell": 2}, "on_each_pair's_order": {"agree": 0, "disagree": 0, "too_close_to_tell": 1}, "mean_difference": 0.0, "mean_absolute_difference_as_percent_of_the_mean_size": null, "mean_absolute_difference_in_changes_between_members_as_percent_of_their_mean_size": null}, "RPBE against rev-vdW-DF2": {"on_each_member's_sign": {"agree": 0, "disagree": 0, "too_close_to_tell": 2}, "on_each_pair's_order": {"agree": 0, "disagree": 0, "too_close_to_tell": 1}, "mean_difference": 0.0, "mean_absolute_difference_as_percent_of_the_mean_size": null, "mean_absolute_difference_in_changes_between_members_as_percent_of_their_mean_size": null}}}]}